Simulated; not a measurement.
{"series": "Adsorption of HCl on the hydroxylated (100) faces of Si and Ge", "what_changes": "the share of Ge", "about": "These values are gathered from the members' own records, and the series may have further members that aren't given here. A pair of members is compared in the methods that have both. The methods disagree on it if two put it in opposite orders, each by more than any stated margin, and it's otherwise too close to tell if one is within that margin. Signs are counted likewise. A percentage is null where the mean size is within the margin. Agreement between methods doesn't show that they're right.", "quantities": [{"quantity": "adsorption energy, in eV", "methods_and_checks": ["Plane-wave PAW DFT, with one adsorbate in a periodic slab's cell. A learned potential proposed the poses, r²SCAN+rVV10 relaxed the best, and the other functionals took its lowest structure, which they relaxed again on metals and left as it was elsewhere, so another form may be lower in them. Each value is for the lowest structure found in which the adsorbate stays whole, counted from the clean slab and the free adsorbate, and is negative for binding. A member that reacted in every start, or in effect in its lowest structure, is missing. Reactions weren't searched for and no barrier was calculated, so a member with no remark on a lower product may be only metastable too. Members can also differ in their cell, as each one's coverage shows, and unlike surfaces in their slab's thickness and in how fully they're ended."], "members": [{"member": "Si(100)-(2×1), with one OH and one H on each dimer, and every OH on the same side of the row", "note": "0.8 per nm²; hydrogen-bonded; counted from a metastable form of the clean slab; its class is unchecked against measurements", "r²SCAN+rVV10": -0.53, "rev-vdW-DF2": -0.52, "RPBE-D3": -0.44, "HSE06-D3": -0.54, "ωB97M-V": -0.46}, {"member": "Si₀.₅Ge₀.₅(100), with OH on each dimer's Si and H on its Ge, on alternate sides of the row", "note": "0.8 per nm²; hydrogen-bonded; its class is unchecked against measurements", "r²SCAN+rVV10": -0.49, "rev-vdW-DF2": -0.48, "RPBE-D3": -0.43, "HSE06-D3": -0.52, "ωB97M-V": -0.44}, {"member": "Ge(100)-(2×1), with one OH and one H on each dimer, and every OH on the same side of the row", "note": "0.8 per nm²; hydrogen-bonded; the search also met a lower product of a reaction, at -1.23 eV in r²SCAN+rVV10; its class is unchecked against measurements", "r²SCAN+rVV10": -0.41, "rev-vdW-DF2": -0.39, "RPBE-D3": -0.32, "HSE06-D3": -0.39, "ωB97M-V": -0.35}], "agreement": {"margin": 0.05, "all methods": {"on_each_member's_sign": {"agree": 3, "disagree": 0}, "on_each_pair's_order": {"agree": 2, "disagree": 0, "too_close_to_tell": 1}}, "rev-vdW-DF2 against r²SCAN+rVV10": {"on_each_member's_sign": {"agree": 3, "disagree": 0}, "on_each_pair's_order": {"agree": 2, "disagree": 0, "too_close_to_tell": 1}, "mean_difference": 0.0133, "mean_absolute_difference_as_percent_of_the_mean_size": 2.8, "mean_absolute_difference_in_changes_between_members_as_percent_of_their_mean_size": 8.3}, "RPBE-D3 against r²SCAN+rVV10": {"on_each_member's_sign": {"agree": 3, "disagree": 0}, "on_each_pair's_order": {"agree": 2, "disagree": 0, "too_close_to_tell": 1}, "mean_difference": 0.08, "mean_absolute_difference_as_percent_of_the_mean_size": 16.8, "mean_absolute_difference_in_changes_between_members_as_percent_of_their_mean_size": 25.0}, "HSE06-D3 against r²SCAN+rVV10": {"on_each_member's_sign": {"agree": 3, "disagree": 0}, "on_each_pair's_order": {"agree": 2, "disagree": 0, "too_close_to_tell": 1}, "mean_difference": -0.00667, "mean_absolute_difference_as_percent_of_the_mean_size": 4.2, "mean_absolute_difference_in_changes_between_members_as_percent_of_their_mean_size": 41.7}, "ωB97M-V against r²SCAN+rVV10": {"on_each_member's_sign": {"agree": 3, "disagree": 0}, "on_each_pair's_order": {"agree": 2, "disagree": 0, "too_close_to_tell": 1}, "mean_difference": 0.06, "mean_absolute_difference_as_percent_of_the_mean_size": 12.6, "mean_absolute_difference_in_changes_between_members_as_percent_of_their_mean_size": 16.7}}}]}